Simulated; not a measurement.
{"material": "P6₃/mmc InSe(0001) on Ibam SiS₂(100)", "family": "junctions of semiconductors and insulators", "design": {"substrate": "SiS2", "film": "InSe", "fit": 1}, "method": "One abrupt interface between two stoichiometric slabs in vacuum, at 0 K, with the film strained to the substrate. Each crystal was relaxed beforehand in r²SCAN+rVV10 in VASP. The learned potential PET-MAD ranked its faces and endings, and with D3 chose the arrangement, and but for a ferromagnet set the film's thinning and inner displacements and each slab's far face, which DFT holds as they are. r²SCAN+rVV10 in our DFT code (PAW, 480 eV, dipole correction) relaxed up to 6 Å on each side of the interface, and the same atoms of each slab alone, for up to three pairs of endings. The values are those of the pair with the highest work of separation less what its two cuts cost in the potential. Band edges are those of the unstrained bulk crystals in HSE06, plus any spin–orbit shift from r²SCAN in VASP, lined up by the atoms' potentials in each slab's middle, and followed to the interface along any field there.", "check_against_measurements": {"summary": "The valence offsets were compared with published measurements on 103 pairs, whatever face was measured, and the conduction offsets on 40, many of them derived from measured gaps. They were 0.91 and 0.93 eV off (root mean square). Half of the valence offsets were within 0.38 eV, but 19 missed by over 1 eV, and the worst by 3.9 eV. Sorted afterwards, those with a face that is said to be made neutral by a partly filled plane, or with a warning of a field, did no better than predicting no change, and those with a gap of over 6 eV were about 1.2 eV off. The work and the dipole are unchecked. About a fifth of the library was added after this comparison: most of its magnets, ordered alloys and semimetals, every crystal of over 24 atoms, and those with Pr, Nd or a noble gas.", "properties": {"valence offset": {"bar": "missed, with a mean error in a change of 0.92 eV, against a bar of 0.35 and 1.76 for predicting no change", "least_change_taken_as_resolved": "0.95 eV"}, "conduction offset": {"bar": "missed, with a mean error in a change of 0.70 eV, against a bar of 0.35 and 1.42 for predicting no change", "least_change_taken_as_resolved": "0.95 eV"}}}, "known_limit": "Our DFT code often warns that a k-mesh, which is shifted off Γ, lacks the crystal's symmetry. For 107 bulk crystals with that warning, the HSE06 gaps were within 0.1 eV of VASP's. Its effect on the slabs is untested.", "warnings": ["Nothing tests whether the two crystals would react, or whether this interface could be grown. Other faces, endings or oxygen contents can give very different values."], "substrate": {"formula": "SiS2", "space_group": "Ibam", "lattice_lengths_A": [5.58, 9.494, 5.525], "face": "(100)", "cells_in_the_ending": 1, "outer_planes_before_relaxing": "S₂, Si₂ at 1.2 Å, S₂ at 2.3 Å, S₂ at 2.8 Å", "hse06_gap_eV": 3.88, "spin_orbit_coupling_included": false, "bare_ionisation_energy_eV": 6.87, "bare_electron_affinity_eV": 3.0}, "film": {"formula": "InSe", "space_group": "P6_3/mmc", "lattice_lengths_A": [4.026, 4.026, 16.911], "face": "(0001)", "cells_in_the_ending": 1, "outer_planes_before_relaxing": "Se, In at 1.3 Å", "hse06_gap_eV": 1.12, "spin_orbit_coupling_included": true, "bare_ionisation_energy_eV": 5.73, "bare_electron_affinity_eV": 4.61}, "fit": "7 cells of InSe(0001) on 2 of SiS₂(100), with [1-540] along [01-1], in 104.9 Å² and 168 atoms; the film is strained by +3.7% and +2.9% in the plane and −2.2% along its normal", "values": {"valence_offset_eV": 1.22, "conduction_offset_eV": -1.53, "work_of_separation_J_per_m2": 0.13, "shortest_distance_across_A": 3.65, "interface_dipole_eV": 0.08, "alignment": "straddling (type I), with the lower conduction edge in InSe and the higher valence edge in InSe"}, "standard_errors": {}, "definitions": {"valence_offset_eV": "The film's valence edge less the substrate's.", "conduction_offset_eV": "The film's conduction edge less the substrate's.", "work_of_separation_J_per_m2": "The energy to part the interface into two relaxed slabs, with the film still strained.", "shortest_distance_across_A": "The shortest distance between an atom of the substrate and one of the film.", "interface_dipole_eV": "How far joining raises the film's levels against the substrate's, from where a common vacuum level puts them."}, "search": ["the learned potential PET-MAD, with D3's dispersion, relaxed 32 placings, and has a work of separation of 0.14 J/m² for this one", "SiS₂ ends, before relaxing and in one cell of its face, in S₂, Si₂ at 1.2 Å, S₂ at 2.3 Å, S₂ at 2.8 Å", "InSe ends, before relaxing and in one cell of its face, in Se, In at 1.3 Å"], "other_endings": [], "bonding": "shortest distance across 3.65 Å (Se–S, the film's atom first); contacts within 1.17 times their covalent radii and 0.7 Å of both atoms' shortest: none", "structure": {"cell_A": [[5.525, 9.494, 0.0], [-5.525, 9.494, 0.0], [0.0, 0.0, 57.6]], "symbols": "S S Si Si S S S S Si Si S S S S Si Si S S S S Si Si S S S S Si Si S S S S Si Si S S S S Si Si S S S S Si Si S S S S Si Si S S S S Si Si S S S S Si Si S S S S Si Si S S S S Si Si S S S S Si Si S S Se In In Se Se In In Se Se In In Se Se In In Se Se In In Se Se In In Se Se In In Se Se In In Se Se In In Se Se In In Se Se In In Se Se In In Se Se In In Se Se In In Se Se In In Se Se In In Se Se In In Se Se In In Se Se In In Se Se In In Se Se In In Se", "substrate_atoms": 84, "positions_from_the_learned_potential_A": [[2.78, 8.35, 6.81], [0.02, 1.13, 6.82], [-4.13, 9.48, 7.98], [-1.36, 9.48, 7.98], [-2.74, 10.62, 9.13], [0.02, 8.33, 9.12], [0.01, 3.62, 9.67], [2.77, 5.87, 9.68], [-1.37, 14.24, 10.85], [1.39, 4.74, 10.85], [0.01, 5.87, 12.02], [-2.75, 13.1, 12.01], [2.76, 8.37, 12.48], [-0.0, 1.13, 12.48], [-4.14, 9.49, 13.65], [-1.38, 9.49, 13.65], [-2.76, 10.62, 14.81], [-0.0, 8.37, 14.81], [-0.0, 3.62, 15.27], [2.76, 5.88, 15.27], [-1.38, 14.24, 16.44], [1.38, 4.75, 16.44], [-0.0, 5.88, 17.6], [-2.76, 13.11, 17.6], [2.76, 8.37, 18.06], [-0.0, 1.13, 18.06], [-4.14, 9.49, 19.23], [-1.38, 9.49, 19.23], [-2.76, 10.62, 20.39], [-0.0, 8.37, 20.39], [0.01, 3.62, 20.84], [2.77, 5.89, 20.85], [-1.37, 14.25, 22.01], [1.39, 4.75, 22.01], [0.01, 5.87, 23.19], [-2.75, 13.12, 23.18], [2.82, 8.31, 23.76], [-0.02, 1.2, 23.76], [-4.12, 9.56, 24.86], [-1.36, 9.5, 24.81], [-2.7, 10.71, 25.96], [0.06, 17.92, 26.08], [-2.75, 8.35, 6.81], [0.02, 10.62, 6.82], [1.4, 9.48, 7.98], [4.16, 9.48, 7.98], [2.78, 10.62, 9.13], [0.02, 17.82, 9.12], [0.01, 13.12, 9.67], [-2.75, 5.87, 9.68], [-1.37, 4.74, 10.85], [1.39, 14.24, 10.85], [0.01, 15.36, 12.02], [2.77, 13.1, 12.01], [-2.76, 8.37, 12.48], [-0.0, 10.62, 12.48], [1.38, 9.49, 13.65], [4.14, 9.49, 13.65], [2.76, 10.62, 14.81], [-0.0, 17.86, 14.81], [-0.0, 13.11, 15.27], [-2.76, 5.88, 15.27], [-1.38, 4.75, 16.44], [1.38, 14.24, 16.44], [-0.0, 15.37, 17.6], [2.76, 13.11, 17.6], [-2.76, 8.37, 18.06], [-0.0, 10.62, 18.06], [1.38, 9.49, 19.23], [4.14, 9.49, 19.23], [2.76, 10.62, 20.39], [-0.0, 17.86, 20.39], [0.01, 13.12, 20.85], [-2.75, 5.88, 20.85], [-1.37, 4.75, 22.01], [1.39, 14.25, 22.02], [0.01, 15.36, 23.2], [2.77, 13.12, 23.19], [-2.79, 8.39, 23.68], [0.06, 10.61, 23.68], [1.39, 9.45, 24.86], [4.16, 9.51, 24.92], [2.73, 10.59, 26.08], [-0.03, 8.3, 25.96], [-2.55, 12.91, 50.79], [0.61, 3.86, 49.6], [0.61, 3.87, 46.81], [-2.56, 12.91, 45.61], [0.61, 3.86, 42.53], [-2.55, 12.91, 41.33], [-2.55, 12.91, 38.53], [0.61, 3.86, 37.34], [-2.56, 12.91, 34.25], [0.61, 3.86, 33.07], [0.62, 3.86, 30.27], [-2.55, 12.91, 29.07], [0.6, 10.2, 50.79], [-1.76, 10.64, 49.6], [-1.76, 10.65, 46.81], [0.6, 10.2, 45.61], [-1.76, 10.65, 42.53], [0.6, 10.2, 41.33], [0.6, 10.2, 38.53], [-1.76, 10.64, 37.34], [0.6, 10.2, 34.25], [-1.76, 10.65, 33.06], [-1.76, 10.64, 30.27], [0.6, 10.21, 29.08], [-3.34, 8.84, 50.79], [5.34, 9.28, 49.6], [5.34, 9.29, 46.81], [-3.34, 8.84, 45.61], [5.34, 9.29, 42.53], [-3.34, 8.84, 41.33], [-3.34, 8.84, 38.53], [5.34, 9.29, 37.34], [-3.34, 8.84, 34.25], [5.34, 9.29, 33.05], [5.34, 9.27, 30.25], [-3.33, 8.82, 29.09], [-0.19, 6.13, 50.79], [-2.55, 6.57, 49.6], [-2.55, 6.58, 46.81], [-0.19, 6.13, 45.61], [-2.55, 6.58, 42.53], [-0.19, 6.13, 41.33], [-0.18, 6.13, 38.53], [-2.55, 6.58, 37.34], [-0.19, 6.13, 34.25], [-2.55, 6.58, 33.07], [-2.55, 6.56, 30.27], [-0.19, 6.11, 29.08], [1.39, 14.26, 50.79], [-0.97, 14.71, 49.6], [-0.97, 14.72, 46.81], [1.39, 14.27, 45.61], [-0.97, 14.71, 42.53], [1.39, 14.27, 41.33], [1.39, 14.26, 38.53], [-0.97, 14.71, 37.34], [1.39, 14.26, 34.25], [-0.97, 14.72, 33.06], [-0.97, 14.72, 30.26], [1.4, 14.26, 29.06], [-0.98, 2.06, 50.79], [2.19, 11.99, 49.6], [2.18, 12.0, 46.81], [-0.98, 2.06, 45.61], [2.19, 12.0, 42.53], [-0.98, 2.06, 41.33], [-0.97, 2.06, 38.53], [2.19, 12.0, 37.34], [-0.98, 2.06, 34.25], [2.19, 12.0, 33.06], [2.2, 12.0, 30.25], [-0.95, 2.06, 29.07], [3.76, 7.48, 50.79], [1.4, 7.93, 49.6], [1.39, 7.94, 46.81], [3.76, 7.49, 45.61], [1.4, 7.93, 42.53], [3.76, 7.49, 41.33], [3.76, 7.48, 38.53], [1.4, 7.93, 37.34], [3.76, 7.48, 34.25], [1.39, 7.93, 33.06], [1.38, 7.94, 30.26], [3.73, 7.48, 29.06]], "relaxed_positions_A": [[2.78, 8.35, 6.81], [0.02, 1.13, 6.82], [-4.13, 9.48, 7.98], [-1.36, 9.48, 7.98], [-2.74, 10.62, 9.13], [0.02, 8.33, 9.12], [0.01, 3.62, 9.67], [2.77, 5.87, 9.68], [-1.37, 14.24, 10.85], [1.39, 4.74, 10.85], [0.01, 5.87, 12.02], [-2.75, 13.1, 12.01], [2.76, 8.37, 12.48], [0.0, 1.13, 12.48], [-4.14, 9.49, 13.65], [-1.38, 9.49, 13.65], [-2.76, 10.62, 14.81], [0.0, 8.37, 14.81], [0.0, 3.62, 15.27], [2.76, 5.88, 15.27], [-1.38, 14.24, 16.44], [1.38, 4.75, 16.44], [0.0, 5.88, 17.6], [-2.76, 13.11, 17.6], [2.76, 8.37, 18.06], [0.0, 1.13, 18.06], [-4.14, 9.49, 19.23], [-1.38, 9.49, 19.23], [-2.76, 10.62, 20.39], [0.0, 8.37, 20.39], [0.01, 3.62, 20.84], [2.77, 5.89, 20.84], [-1.37, 14.25, 22.01], [1.39, 4.75, 22.01], [0.01, 5.87, 23.19], [-2.75, 13.13, 23.18], [2.82, 8.31, 23.75], [-0.02, 1.2, 23.75], [-4.12, 9.55, 24.86], [-1.36, 9.5, 24.8], [-2.7, 10.7, 25.95], [0.06, 17.91, 26.06], [-2.75, 8.35, 6.81], [0.02, 10.62, 6.82], [1.4, 9.48, 7.98], [4.16, 9.48, 7.98], [2.78, 10.62, 9.13], [0.02, 17.82, 9.12], [0.01, 13.12, 9.67], [-2.75, 5.87, 9.68], [-1.37, 4.74, 10.85], [1.39, 14.24, 10.85], [0.01, 15.36, 12.02], [2.77, 13.1, 12.01], [-2.76, 8.37, 12.48], [0.0, 10.62, 12.48], [1.38, 9.49, 13.65], [4.14, 9.49, 13.65], [2.76, 10.62, 14.81], [0.0, 17.86, 14.81], [0.0, 13.11, 15.27], [-2.76, 5.88, 15.27], [-1.38, 4.75, 16.44], [1.38, 14.24, 16.44], [0.0, 15.37, 17.6], [2.76, 13.11, 17.6], [-2.76, 8.37, 18.06], [0.0, 10.62, 18.06], [1.38, 9.49, 19.23], [4.14, 9.49, 19.23], [2.76, 10.62, 20.39], [0.0, 17.86, 20.39], [0.01, 13.12, 20.84], [-2.75, 5.88, 20.85], [-1.37, 4.75, 22.01], [1.39, 14.24, 22.02], [0.01, 15.36, 23.2], [2.77, 13.12, 23.19], [-2.79, 8.38, 23.67], [0.05, 10.62, 23.67], [1.39, 9.45, 24.86], [4.16, 9.5, 24.91], [2.74, 10.59, 26.06], [-0.03, 8.3, 25.95], [-2.55, 12.91, 50.78], [0.61, 3.86, 49.59], [0.61, 3.86, 46.79], [-2.55, 12.91, 45.6], [0.61, 3.86, 42.51], [-2.55, 12.91, 41.32], [-2.55, 12.91, 38.52], [0.61, 3.86, 37.33], [-2.55, 12.91, 34.24], [0.61, 3.86, 33.06], [0.62, 3.86, 30.27], [-2.55, 12.91, 29.07], [0.6, 10.19, 50.78], [-1.76, 10.64, 49.59], [-1.76, 10.65, 46.79], [0.6, 10.2, 45.6], [-1.76, 10.64, 42.51], [0.6, 10.2, 41.32], [0.61, 10.19, 38.52], [-1.76, 10.64, 37.33], [0.6, 10.19, 34.24], [-1.76, 10.64, 33.06], [-1.77, 10.65, 30.27], [0.59, 10.21, 29.09], [-3.34, 8.84, 50.78], [5.34, 9.28, 49.59], [5.34, 9.29, 46.79], [-3.34, 8.84, 45.6], [5.34, 9.29, 42.51], [-3.34, 8.84, 41.32], [-3.34, 8.84, 38.52], [5.35, 9.29, 37.33], [-3.34, 8.84, 34.24], [5.34, 9.29, 33.05], [5.34, 9.28, 30.25], [-3.33, 8.82, 29.1], [-0.19, 6.12, 50.78], [-2.55, 6.57, 49.59], [-2.55, 6.58, 46.79], [-0.19, 6.13, 45.6], [-2.55, 6.58, 42.51], [-0.19, 6.13, 41.32], [-0.18, 6.13, 38.52], [-2.55, 6.57, 37.33], [-0.19, 6.13, 34.24], [-2.55, 6.57, 33.06], [-2.55, 6.55, 30.27], [-0.19, 6.11, 29.07], [1.39, 14.26, 50.78], [-0.97, 14.71, 49.59], [-0.97, 14.71, 46.79], [1.39, 14.27, 45.6], [-0.97, 14.71, 42.51], [1.39, 14.27, 41.32], [1.39, 14.26, 38.52], [-0.97, 14.71, 37.33], [1.39, 14.26, 34.24], [-0.97, 14.71, 33.05], [-0.97, 14.71, 30.26], [1.39, 14.26, 29.05], [-0.97, 2.06, 50.78], [2.19, 11.99, 49.59], [2.19, 12.0, 46.79], [-0.98, 2.06, 45.6], [2.19, 12.0, 42.51], [-0.98, 2.06, 41.32], [-0.97, 2.06, 38.52], [2.19, 12.0, 37.33], [-0.98, 2.06, 34.24], [2.19, 12.0, 33.05], [2.2, 12.01, 30.26], [-0.95, 2.06, 29.07], [3.76, 7.48, 50.78], [1.4, 7.92, 49.59], [1.4, 7.93, 46.79], [3.76, 7.48, 45.6], [1.4, 7.93, 42.51], [3.76, 7.48, 41.32], [3.76, 7.48, 38.52], [1.4, 7.93, 37.33], [3.76, 7.48, 34.24], [1.4, 7.93, 33.05], [1.38, 7.93, 30.26], [3.73, 7.48, 29.07]], "largest_force_eV_per_A": 0.01}, "run_times": ["structure search with the learned potential PET-MAD and D3 (168 atoms): 207 s on 16 vCPUs (Intel Xeon).", "r²SCAN+rVV10 potentials and edges of a bulk crystal in our DFT code, 2 runs (6 to 8 atoms): 4 to 8 s each on 16 vCPUs (AMD EPYC, Intel Xeon).", "HSE06 band edges of a bulk crystal in our DFT code, 2 runs (6 to 8 atoms): 7 to 14 s each on 16 vCPUs (AMD EPYC, Intel Xeon).", "r²SCAN+rVV10 relaxation of a slab in our DFT code, 3 runs (84 to 168 atoms): 144 to 465 s each on 16 vCPUs (AMD EPYC, Intel Xeon).", "r²SCAN+rVV10 single point of a slab in our DFT code, 3 runs (84 to 168 atoms): 37 to 106 s each on 16 vCPUs (AMD EPYC)."]}